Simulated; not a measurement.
{"film": "amorphous In–Ga–Zn oxide (In:Ga:Zn = 3:2:1)", "defect": "one added Cl", "series": "Added Cl atoms in amorphous In–Ga–Zn oxide (In:Ga:Zn = 3:2:1), from site to site", "method": "Plane-wave PAW DFT in our DFT code, at the one k-point (¼, ¼, ¼) and at the film's own fixed lattice. r²SCAN found the structures, with the middle of a smooth cutoff at 330 eV in the searches and then at 540 eV. HSE06, DD-PBE0 and HISS are single points at those structures, at 510 eV. DD-PBE0 has 1/ε∞ = 0.267 of exact exchange, by the film's calculated ε∞, and HISS is a double range-separated hybrid. An even number of electrons was relaxed without spin, and then tested for a lower magnetic state in r²SCAN, but not in the hybrids. \"HSE06, relaxed\" is no single point, but has each structure converged again in HSE06. At each charge DFT relaxed starting structures about the site. Where a first round of those gave a form of the wanted sort, with an even number of electrons, a learned potential proposed more. The lowest form of that sort was taken, which needn't be the lowest in the cell. Where hops were searched, it then settled, step by step, into any lower minimum that it reaches with its charge kept, either over less than 0.2 eV or, if that minimum is no hop away, by a way no higher than its lowest hop. The film wasn't annealed about it. Only the ion Cl⁻ was searched, between the film's atoms or in the place of an O that it pushes out. The first starts lay within about 3.5 Å of the chosen O, and were followed wherever they relaxed to. A hop moves the defect by over 1.5 Å, or changes which anions are bonded to each other. It keeps its charge all the way, and in r²SCAN has a barrier back of at least 0.15 eV. Ways on which the charge leaves for a band weren't aimed at, and don't count. A move of under 2.5 Å counts only if the ion both loses a metal and gains one. Changing places with an O was hardly searched. A hop may only cross the void that it's in, and leaving that can take several times as much, so the lowest doesn't show how mobile it is. A hop's barrier is r²SCAN's highest saddle over the start, with no zero-point energy or correction for images. Where it has several, those within 0.1 eV of that one were tested too, and some lower ones, as where its prefactor is large. Its rate adds the waiting time over any of them that lengthens the wait by a quarter or more in some method. An untested one may still be the slowest. A rate is along that one way, and counts no time in any minimum but the start. A hop's end may fall further. A single hop may be undone, so these aren't the activation energies of diffusion. Climbing-image nudged elastic bands (NEBs) ran towards the likeliest neighbouring minima. A saddle was sought at each hump, and any that converged was relaxed down both sides, until saddles, or NEBs with no hump, joined the two ends, or a few rounds had run. The lowest hops found are given, with each sort of end in turn. Rates are from harmonic transition-state theory with quantum modes and no thermal expansion, times Skodje and Truhlar's tunnelling factor for a parabolic barrier. A prefactor is one saddle's rate divided by exp(−barrier/kT), so it includes the zero-point energy, which the barrier leaves out. Every method's rate has r²SCAN's prefactor, in which any other mode within 15 cm⁻¹ of zero counts as 15. The modes are the whole cell's, at the lower cutoff. Structures and charges are r²SCAN's. A way that was still unjoined after a few rounds of NEBs was dropped, unless those put it under every joined hop, in which case more were run. In, Ga and Zn count as bonded to O, F or N within 2.65, 2.35 and 2.5 Å, and to Cl within 0.35 more. Two anions are bonded within 2.1 Å, or 2.3 with Cl. A metal's count of O leaves out an added O₂. Its bond to O is broken or made if it passes that length by 0.15 Å on both sides.", "film's_making": "The film is modelled by 8 cubic, periodic and stoichiometric cells of 174 atoms, with no surface and no hydrogen of their own. A learned potential cooled each from a melt, at 10 K/ps from 1,900 to 700 K, at no pressure. r²SCAN relaxed the cells to zero pressure, though a cube keeps a shear stress of about 1 GPa, and aged them: it put a vacancy (neutral, and +2) or a proton at each O, or a hydride beside each metal atom, relaxed, undid that and relaxed again, and kept any form that was over 0.04 eV lower with no O–O or metal–metal bond. A wider search can still find lower ones. A sputtered or ALD film isn't made so, and its structure may differ.", "known_errors": "At 14 sites of seven such defects in two compositions, r²SCAN's search was repeated with about twice the starts and paths. Two, of F and Cl in an O's place, found lower starts and hadn't ended. Of the others' 14 lowest barriers, eight stayed within 0.05 eV, and six fell, by 3 to 23%, so a lower hop is often missed. Converged again in cells four times as large, in r²SCAN at the lower cutoff, 13 barriers moved by 0.06 eV (root mean square; 4% of their mean), and one of them by about 20%. Another, which moves 26 atoms, didn't converge there. At the same structures, 94 r²SCAN barriers, none of them O₂'s, differed in VASP by 0.05 eV (root mean square; 4% of their mean), and the oxide ion's by 9%. Against the RPA at the same structures, 131 barriers of F, Cl, N₂ and the oxide ion differed by 8% in r²SCAN, 4% in HSE06, 5% in DD-PBE0 and 14% in HISS (root mean squares, over their mean of 1.3 eV). These defects' prefactors weren't tested, and nor was the harmonic approximation.", "lab_check": "We know of no measured barrier or rate that is surely this defect's, so these values are unchecked.", "cell": {"atoms": "In36 Ga24 Zn12 O102", "side_Å": 13.08, "film's_density_g/cm³": 6.15}, "site": "cell 2, site 82, an O that was chosen at random, apart from its cell's others", "charges": [{"charge": "−1", "start": {"it_is": "a chloride ion", "its_anions": [{"atom": "Cl", "its_metals_(and_how_many_O_each_has)": "Zn at 2.49 Å (4 O), In at 2.49 Å (4 O)", "Bader_charge_e": -0.63}]}, "search": "42 relaxations at neighbouring places, 27 NEBs and 30 saddles, some of which may be the same", "hops": [{"hop": "Cl moves to another place", "its_move_Å": 1.75, "its_metals": {"kept": "none", "lost": "InZn", "gained": "InGa"}, "saddles_on_the_way": 3, "film's_change": {"furthest_move": "In by 2.32 Å", "move_over_0.5_Å": "3 In, 1 Cl and 5 O", "bonds_broken": "5 In–O and 2 Zn–O", "bonds_made": "5 In–O, 1 Ga–O and 1 Zn–O"}, "saddle": {"its_unstable_mode_moves_most": "In", "its_anions": [{"atom": "Cl", "its_metals_(and_how_many_O_each_has)": "In at 2.50 Å (4 O), Zn at 2.66 Å (4 O)", "Bader_charge_e": -0.66}], "atoms_within_3.5_Å_of_the_moving_Cl_xyz": "Cl 0.00 0.00 0.00; In 1.88 0.65 1.52; Zn -1.86 -1.86 0.39; O -2.51 -0.99 -1.23; O -1.14 -1.65 2.22; O 0.20 1.32 2.80; O 2.97 0.84 -0.73; O 2.15 -1.38 -1.98; In 0.93 -2.18 2.21; O 0.48 1.85 -2.72; O 2.68 -1.24 1.54; In -1.72 0.34 2.89", "imaginary_wavenumber_cm⁻¹": 54}, "end": {"it_is": "a chloride ion", "its_anions": [{"atom": "Cl", "its_metals_(and_how_many_O_each_has)": "In at 2.42 Å (4 O), Ga at 2.66 Å (4 O)", "Bader_charge_e": -0.64}]}, "end_over_the_start_eV": {"r²SCAN": 0.29, "HSE06": 0.34, "DD-PBE0": 0.37, "HISS": 0.55, "HSE06, relaxed": 0.31}, "barrier_eV": {"r²SCAN": 0.53, "HSE06": 0.71, "DD-PBE0": 0.75, "HISS": 1.01, "HSE06, relaxed": 0.68}, "barrier's_range_across_methods": {"eV": 0.48, "percent_of_their_mean": 66}, "zero-point_change_eV": -0.07, "rates": {"100 °C": {"prefactor_THz": 56.0, "log10_of_the_rate_per_second": {"r²SCAN": 6.6, "HSE06": 4.1, "DD-PBE0": 3.6, "HISS": 0.1, "HSE06, relaxed": 4.5}, "range_in_decades": 6.5}, "250 °C": {"prefactor_THz": 42.0, "log10_of_the_rate_per_second": {"r²SCAN": 8.5, "HSE06": 6.8, "DD-PBE0": 6.4, "HISS": 3.9, "HSE06, relaxed": 7.1}, "range_in_decades": 4.7}, "400 °C": {"prefactor_THz": 37.0, "log10_of_the_rate_per_second": {"r²SCAN": 9.6, "HSE06": 8.2, "DD-PBE0": 8.0, "HISS": 6.0, "HSE06, relaxed": 8.5}, "range_in_decades": 3.6}}}, {"hop": "Cl moves to another place", "its_move_Å": 1.79, "its_metals": {"kept": "none", "lost": "InZn", "gained": "In2"}, "saddles_on_the_way": 4, "at_the_highest": "a rearrangement on the way", "film's_change": {"furthest_move": "Cl by 1.79 Å", "move_over_0.5_Å": "1 Cl, 3 In, 7 O and 1 Zn", "bonds_broken": "5 In–O and 2 Zn–O", "bonds_made": "5 In–O and 2 Zn–O"}, "saddle": {"its_unstable_mode_moves_most": "Ga", "its_anions": [{"atom": "Cl", "its_metals_(and_how_many_O_each_has)": "Ga at 2.53 Å (5 O), In at 2.86 Å (5 O)", "Bader_charge_e": -0.71}], "moving_O's_metals": "Ga at 1.93 Å (5 O), Zn at 1.97 Å (4 O), In at 2.13 Å (5 O)", "atoms_within_3.5_Å_of_the_moving_O_xyz": "O 0.00 0.00 0.00; Ga -1.84 -0.47 0.32; Zn 1.94 -0.10 0.33; In -0.01 -0.21 -2.12; Ga -0.43 2.01 1.46; O -1.66 -1.54 -1.47; O -1.89 0.99 1.69; O -0.33 2.97 -0.11; O 1.80 0.86 -2.25; O 0.93 1.53 2.54; O 1.82 -2.04 1.48; O -1.97 -1.79 1.73; O -1.45 1.43 -2.58; O 2.95 -1.43 -0.94", "imaginary_wavenumber_cm⁻¹": 90}, "end": {"it_is": "a chloride ion", "its_anions": [{"atom": "Cl", "its_metals_(and_how_many_O_each_has)": "In at 2.83 Å (5 O), In at 2.86 Å (5 O)", "Bader_charge_e": -0.72}]}, "end_over_the_start_eV": {"r²SCAN": 0.4, "HSE06": 0.62, "DD-PBE0": 0.66, "HISS": 0.99}, "barrier_eV": {"r²SCAN": 0.59, "HSE06": 0.88, "DD-PBE0": 0.92, "HISS": 1.28, "HSE06, relaxed": 0.87}, "barrier's_range_across_methods": {"eV": 0.69, "percent_of_their_mean": 76}, "zero-point_change_eV": -0.13, "other_saddles_that_slow_it": [{"over_r²SCAN's_highest_eV": {"r²SCAN": 0.0, "HSE06": -0.03, "DD-PBE0": -0.02, "HISS": 0.02}, "imaginary_wavenumber_cm⁻¹": 94, "zero-point_change_eV": -0.13, "prefactor_THz": {"100 °C": 4500.0, "250 °C": 2700.0, "400 °C": 2100.0}}], "rates": {"100 °C": {"prefactor_THz": 3100.0, "log10_of_the_rate_per_second": {"r²SCAN": 7.3, "HSE06": 3.5, "DD-PBE0": 2.9, "HISS": -2.1, "HSE06, relaxed": 3.6}, "range_in_decades": 9.4}, "250 °C": {"prefactor_THz": 1900.0, "log10_of_the_rate_per_second": {"r²SCAN": 9.4, "HSE06": 6.6, "DD-PBE0": 6.2, "HISS": 2.7, "HSE06, relaxed": 6.8}, "range_in_decades": 6.7}, "400 °C": {"prefactor_THz": 1600.0, "log10_of_the_rate_per_second": {"r²SCAN": 10.6, "HSE06": 8.4, "DD-PBE0": 8.1, "HISS": 5.3, "HSE06, relaxed": 8.5}, "range_in_decades": 5.2}}, "notes": ["At the end, relaxing in HSE06 led to another structure, with a move of 1.8 Å, so that has no value.", "Its prefactor is unusually large, as the modes are much softer at the saddle. The harmonic rate may be too high.", "Its rates count the other saddle given too, while the barrier and the prefactor beside them are those of r²SCAN's highest alone. A height over it is from single points at both saddles, as the search left them, with spin tested only at a narrow gap. Relaxed HSE06 takes HSE06's.", "Much of the cell rearranges on the way, so its barrier and prefactor may depend strongly on the cell's size."]}], "barriers_of_the_other_hops_that_were_found,_in_r²SCAN_at_the_lower_cutoff_eV": [1.96, 2.05]}], "note_on_the_runs": "A run of rough relaxations has up to four, with the time of all and the steps of the longest.", "run_times": ["rough r²SCAN relaxations of a search, in our DFT code, 12 runs (175 atoms): 177 to 1,893 s each on 4 vCPUs (AMD EPYC, AMD EPYC 9755, Intel Xeon).", "rough r²SCAN bands, with their saddles and descents, in our DFT code, 27 runs (175 atoms): 180 to 6,616 s each on 4 vCPUs (AMD EPYC, AMD EPYC 9755, Intel Xeon).", "r²SCAN saddle search and single point, in our DFT code, 2 runs (175 atoms): 482 to 554 s each on 8 vCPUs (Intel Xeon).", "single points in HSE06, DD-PBE0, HISS, with the search for lower states, in our DFT code, 4 runs (175 atoms): 43 to 55 s each on one H100.", "HSE06 saddle search and single point, in our DFT code, 2 runs (175 atoms): 35 to 37 s each on one H100.", "r²SCAN relaxation and single point, in our DFT code, 2 runs (175 atoms): 153 to 349 s each on 8 vCPUs (AMD EPYC, Intel Xeon).", "HSE06 relaxation and single point, in our DFT code, 2 runs (175 atoms): 23 to 27 s each on one H100.", "the whole cell's rough r²SCAN force constants, by finite differences, in our DFT code, 6 runs (175 atoms): 204 to 252 s each on one H100.", "single points in r²SCAN, HSE06, DD-PBE0, HISS, with the search for lower states, in our DFT code, 4 runs (175 atoms): 57 to 65 s each on one H100."]}